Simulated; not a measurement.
{"material": "Pm-3m VIr₃(111) on R-3c Al₂O₃(01-12)", "family": "metals on semiconductors and insulators", "design": {"substrate": "Al2O3", "film": "VIr3", "fit": 1}, "method": "One abrupt interface between two stoichiometric slabs in vacuum, at 0 K, with the film strained to the substrate. Each crystal was relaxed beforehand in r²SCAN+rVV10 in VASP. The learned potential PET-MAD ranked its faces and endings, and with D3 chose the arrangement, and but for a ferromagnet set the film's thinning and inner displacements and each slab's far face, which DFT holds as they are. r²SCAN+rVV10 in our DFT code (PAW, 480 eV, dipole correction) relaxed up to 6 Å on each side of the interface, and the same atoms of each slab alone, for up to three pairs of endings. The values are those of the pair with the highest work of separation less what its two cuts cost in the potential. Band edges are those of the unstrained bulk crystals in HSE06, plus any spin–orbit shift from r²SCAN in VASP, lined up by the atoms' potentials in each slab's middle, and followed to the interface along any field there.", "check_against_measurements": {"summary": "The barriers were compared with published measurements on 249 pairs, whatever face was measured and with a pair's two barriers related by its measured gap, and were 0.45 eV off for electrons and 0.53 for holes (root mean square), with the largest misses on wide gaps. Their differences between two substrates under one metal beat predicting none, though for electrons only narrowly without the gaps of over 5 eV, but those between two metals on one substrate didn't: they were 0.44 eV off against 0.38, though 70% of those measured at 0.2 eV or more had the right sign. The works were compared with those of 62 pairs, mostly from liquid drops on ceramics or glass and then raised by 28% (the median by which the solid metals' calculated surface energies exceed their liquids' measured surface tensions), and were 0.76 J/m² too high on average, most of all on nitrides, SiC and diamond, and their differences were worse than predicting none (1.04 against 0.54 J/m²). The dipole is unchecked. Where two metals' barriers were calculated to differ by 0.65 eV or more, the measured difference was typically a third of that, so a ranking of metals is the calculation's, and may not hold in real contacts. The 25 electron barriers that were calculated at 0.6 eV or less, with 1.5 eV or more for holes, were 0.5 eV too low on average. About a fifth of the library was added after this comparison: most of its magnets, ordered alloys and semimetals, every crystal of over 24 atoms, and those with Pr, Nd or a noble gas. Eleven electron barriers with those metals, seven of them Cr's, were then 0.77 eV off, or 0.43 without Cr on BN, which was 2.2 eV too low. Three more were stopped unfinished.", "properties": {"electron barrier": {"bar": "missed, with an error in a change of substrate of 0.63 eV, against a bar of 0.40 and 1.31 for predicting no change", "least_change_taken_as_resolved": "0.65 eV"}, "hole barrier": {"bar": "missed, with an error in a change of substrate of 0.80 eV, against a bar of 0.40 and 1.71 for predicting no change", "least_change_taken_as_resolved": "0.8 eV"}}, "failed": {"a barrier's change between two metals on one substrate": "an error of 0.44 eV, against a bar of 0.40 and 0.38 for predicting no change", "work of separation": "an error in a change of 1.04 J/m², against a bar of 0.45 and 0.54 for predicting no change"}}, "known_limit": "Against measurements of liquid metals on crystals with a gap, this method's works of separation did worse than predicting no change. They are those of ideal, clean faces, and can be many times the measured ones, above all on diamond, SiC and nitrides. Our DFT code often warns that a k-mesh, which is shifted off Γ, lacks the crystal's symmetry. For 107 bulk crystals with that warning, the HSE06 gaps were within 0.1 eV of VASP's. Its effect on the slabs is untested.", "warnings": ["Nothing tests whether the two crystals would react, or whether this interface could be grown. Other faces, endings or oxygen contents can give very different values."], "substrate": {"formula": "Al2O3", "space_group": "R-3c", "lattice_lengths_A": [4.749, 4.749, 12.952], "face": "(01-12)", "cells_in_the_ending": 1, "outer_planes_before_relaxing": "O₂, Al₂ at 0.4 Å, O₂ at 1.1 Å, Al₂ at 1.8 Å", "hse06_gap_eV": 8.2, "spin_orbit_coupling_included": false, "bare_ionisation_energy_eV": 8.26, "bare_electron_affinity_eV": 0.06}, "film": {"formula": "VIr3", "space_group": "Pm-3m", "lattice_lengths_A": [3.8, 3.8, 3.8], "face": "(111)", "cells_in_the_ending": 1, "outer_planes_before_relaxing": "VIr₃, VIr₃ at 2.2 Å", "bare_work_function_eV": 5.53}, "fit": "2 cells of VIr₃(111) on 2 of Al₂O₃(01-12), with [10-1] along [01-1-1], in 48.6 Å² and 148 atoms; the film is strained by +2.1% and −4.8% in the plane and +0.7% along its normal", "values": {"electron_barrier_eV": 4.22, "hole_barrier_eV": 3.98, "work_of_separation_J_per_m2": 2.01, "shortest_distance_across_A": 2.0, "interface_dipole_eV": 1.25}, "standard_errors": {}, "definitions": {"electron_barrier_eV": "The substrate's conduction edge less the Fermi level.", "hole_barrier_eV": "The Fermi level less the substrate's valence edge.", "work_of_separation_J_per_m2": "The energy to part the interface into two relaxed slabs, with the film still strained.", "shortest_distance_across_A": "The shortest distance between an atom of the substrate and one of the film.", "interface_dipole_eV": "How far joining raises the film's levels against the substrate's, from where a common vacuum level puts them."}, "search": ["the learned potential PET-MAD, with D3's dispersion, relaxed 32 placings, and has a work of separation of 2.15 J/m² for this one", "Al₂O₃ ends, before relaxing and in one cell of its face, in O₂, Al₂ at 0.4 Å, O₂ at 1.1 Å, Al₂ at 1.8 Å", "VIr₃ ends, before relaxing and in one cell of its face, in VIr₃, VIr₃ at 2.2 Å"], "other_endings": [], "bonding": "shortest distance across 2.00 Å (V–O, the film's atom first); contacts within 1.17 times their covalent radii and 0.7 Å of both atoms' shortest: V–O 4.1 per nm² at 2.00–2.01 Å, Ir–O 4.1 per nm² at 2.17–2.18 Å, Ir–Al 12.4 per nm² at 2.65–2.84 Å", "structure": {"cell_A": [[0.0, 5.115, 0.0], [-9.498, 0.0, 0.0], [0.0, 0.0, 43.2]], "symbols": "O O Al Al O O Al Al O O O O Al Al O O Al Al O O O O Al Al O O Al Al O O O O Al Al O O Al Al O O O O Al Al O O Al Al O O O O Al Al O O Al Al O O O O Al Al O O Al Al O O O O Al Al O O Al Al O O O O Al Al O O Al Al O O O O Al Al O O Al Al O O V Ir Ir Ir V Ir Ir Ir V Ir Ir Ir V Ir Ir Ir V Ir Ir Ir V Ir Ir Ir V Ir Ir Ir V Ir Ir Ir V Ir Ir Ir V Ir Ir Ir V Ir Ir Ir V Ir Ir Ir", "substrate_atoms": 100, "positions_from_the_learned_potential_A": [[-1.61, 1.02, 7.1], [-0.77, 3.57, 7.1], [-0.13, 0.12, 7.5], [-2.24, 2.68, 7.5], [-3.3, 4.15, 8.01], [-3.82, 1.6, 8.01], [-2.39, 0.47, 8.79], [-4.73, 3.03, 8.79], [-0.73, 4.85, 9.24], [-1.64, 2.29, 9.24], [-4.01, 3.12, 10.51], [-3.11, 0.56, 10.51], [-2.37, 2.35, 10.9], [-0.0, 4.91, 10.9], [-0.92, 1.23, 11.61], [-1.45, 3.79, 11.61], [-4.75, 2.68, 12.31], [-2.37, 0.12, 12.31], [-3.1, 1.91, 12.67], [-4.02, 4.47, 12.67], [-1.65, 0.21, 14.01], [-0.73, 2.76, 14.01], [-0.0, 4.55, 14.37], [-2.37, 2.0, 14.37], [-3.29, 3.44, 15.08], [-3.83, 0.88, 15.08], [-2.37, 4.88, 15.79], [-4.75, 2.32, 15.79], [-0.73, 4.11, 16.14], [-1.65, 1.56, 16.14], [-4.02, 2.41, 17.49], [-3.1, 4.97, 17.49], [-2.37, 1.64, 17.84], [-0.0, 4.2, 17.84], [-0.92, 0.53, 18.54], [-1.45, 3.09, 18.54], [-4.75, 1.97, 19.25], [-2.38, 4.52, 19.25], [-3.1, 1.21, 19.62], [-4.03, 3.76, 19.62], [-1.65, 4.6, 20.93], [-0.71, 2.06, 20.95], [-0.02, 3.84, 21.33], [-2.35, 1.29, 21.3], [-3.31, 2.71, 22.04], [-3.81, 0.15, 22.03], [-2.42, 4.2, 22.74], [-4.7, 1.62, 22.75], [-0.87, 3.3, 23.1], [-1.55, 0.74, 22.99], [-6.36, 1.02, 7.1], [-5.51, 3.57, 7.1], [-4.88, 0.12, 7.5], [-6.99, 2.68, 7.5], [-8.05, 4.15, 8.01], [-8.57, 1.6, 8.01], [-7.14, 0.47, 8.79], [-9.48, 3.03, 8.79], [-5.48, 4.85, 9.24], [-6.39, 2.29, 9.24], [-8.76, 3.12, 10.51], [-7.86, 0.56, 10.51], [-7.12, 2.35, 10.9], [-4.75, 4.91, 10.9], [-5.67, 1.23, 11.61], [-6.2, 3.79, 11.61], [-9.5, 2.68, 12.31], [-7.12, 0.12, 12.31], [-7.85, 1.91, 12.67], [-8.77, 4.47, 12.67], [-6.4, 0.21, 14.01], [-5.48, 2.76, 14.01], [-4.75, 4.55, 14.37], [-7.12, 2.0, 14.37], [-8.04, 3.44, 15.08], [-8.58, 0.88, 15.08], [-7.12, 4.88, 15.79], [-9.5, 2.32, 15.79], [-5.48, 4.11, 16.14], [-6.4, 1.56, 16.14], [-8.77, 2.41, 17.49], [-7.85, 4.97, 17.49], [-7.12, 1.64, 17.84], [-4.75, 4.2, 17.84], [-5.67, 0.53, 18.54], [-6.21, 3.09, 18.54], [-9.49, 1.97, 19.26], [-7.13, 4.53, 19.26], [-7.85, 1.21, 19.63], [-8.77, 3.76, 19.63], [-6.42, 4.61, 20.95], [-5.47, 2.03, 20.93], [-4.79, 3.84, 21.31], [-7.1, 1.28, 21.34], [-8.07, 2.71, 22.1], [-8.56, 0.15, 22.11], [-7.14, 4.18, 22.8], [-9.49, 1.64, 22.78], [-5.58, 3.29, 22.99], [-6.25, 0.74, 23.1], [-8.99, 0.75, 36.04], [-6.57, 2.04, 36.1], [-8.87, 3.31, 36.09], [-6.57, 4.57, 36.1], [-7.39, 3.31, 34.04], [-0.29, 2.04, 33.95], [-7.41, 0.75, 33.94], [-0.29, 4.58, 33.95], [-1.11, 3.31, 31.68], [-8.24, 4.59, 31.74], [-1.11, 0.75, 31.75], [-8.23, 2.03, 31.74], [-9.05, 0.75, 29.61], [-6.68, 2.04, 29.55], [-9.05, 3.31, 29.52], [-6.68, 4.59, 29.55], [-7.46, 3.33, 27.24], [-0.41, 2.04, 27.29], [-7.54, 0.75, 27.39], [-0.44, 4.6, 27.33], [-1.17, 3.31, 25.1], [-8.3, 4.55, 25.22], [-1.2, 0.76, 25.11], [-8.27, 2.03, 25.19], [-4.24, 3.31, 36.04], [-1.82, 4.6, 36.1], [-4.13, 0.75, 36.09], [-1.82, 2.02, 36.1], [-2.64, 0.75, 34.04], [-5.04, 4.59, 33.95], [-2.66, 3.31, 33.94], [-5.04, 2.03, 33.95], [-5.85, 0.75, 31.68], [-3.49, 2.03, 31.74], [-5.86, 3.31, 31.75], [-3.49, 4.59, 31.74], [-4.3, 3.31, 29.59], [-1.93, 4.58, 29.56], [-4.31, 0.75, 29.53], [-1.92, 2.02, 29.53], [-2.74, 0.74, 27.23], [-5.16, 4.59, 27.33], [-2.8, 3.31, 27.39], [-5.17, 2.03, 27.32], [-6.03, 0.75, 25.11], [-3.6, 1.96, 25.2], [-5.88, 3.32, 25.12], [-3.49, 4.55, 25.17]], "relaxed_positions_A": [[-1.61, 1.02, 7.1], [-0.77, 3.57, 7.1], [-0.13, 0.12, 7.5], [-2.24, 2.68, 7.5], [-3.3, 4.15, 8.01], [-3.82, 1.6, 8.01], [-2.39, 0.47, 8.79], [-4.73, 3.03, 8.79], [-0.73, 4.85, 9.24], [-1.64, 2.29, 9.24], [-4.01, 3.12, 10.51], [-3.11, 0.56, 10.51], [-2.37, 2.35, 10.9], [-0.0, 4.91, 10.9], [-0.92, 1.23, 11.61], [-1.45, 3.79, 11.61], [-4.75, 2.68, 12.31], [-2.37, 0.12, 12.31], [-3.1, 1.91, 12.67], [-4.02, 4.47, 12.67], [-1.65, 0.21, 14.01], [-0.73, 2.76, 14.01], [0.0, 4.55, 14.37], [-2.37, 2.0, 14.37], [-3.29, 3.44, 15.08], [-3.83, 0.88, 15.08], [-2.37, 4.88, 15.79], [-4.75, 2.32, 15.79], [-0.73, 4.11, 16.14], [-1.65, 1.56, 16.14], [-4.02, 2.41, 17.49], [-3.1, 4.97, 17.49], [-2.37, 1.64, 17.84], [0.0, 4.2, 17.84], [-0.92, 0.53, 18.55], [-1.45, 3.09, 18.54], [-4.75, 1.97, 19.26], [-2.38, 4.53, 19.26], [-3.1, 1.21, 19.62], [-4.03, 3.76, 19.62], [-1.65, 4.6, 20.94], [-0.72, 2.06, 20.95], [-0.02, 3.85, 21.32], [-2.36, 1.29, 21.31], [-3.31, 2.72, 22.05], [-3.82, 0.16, 22.03], [-2.41, 4.21, 22.75], [-4.71, 1.64, 22.76], [-0.86, 3.32, 23.11], [-1.55, 0.76, 23.02], [-6.36, 1.02, 7.1], [-5.51, 3.57, 7.1], [-4.88, 0.12, 7.5], [-6.99, 2.68, 7.5], [-8.05, 4.15, 8.01], [-8.57, 1.6, 8.01], [-7.14, 0.47, 8.79], [-9.48, 3.03, 8.79], [-5.48, 4.85, 9.24], [-6.39, 2.29, 9.24], [-8.76, 3.12, 10.51], [-7.86, 0.56, 10.51], [-7.12, 2.35, 10.9], [-4.75, 4.91, 10.9], [-5.67, 1.23, 11.61], [-6.2, 3.79, 11.61], [-9.5, 2.68, 12.31], [-7.12, 0.12, 12.31], [-7.85, 1.91, 12.67], [-8.77, 4.47, 12.67], [-6.4, 0.21, 14.01], [-5.48, 2.76, 14.01], [-4.75, 4.55, 14.37], [-7.12, 2.0, 14.37], [-8.04, 3.44, 15.08], [-8.58, 0.88, 15.08], [-7.12, 4.88, 15.79], [-9.5, 2.32, 15.79], [-5.48, 4.11, 16.14], [-6.4, 1.56, 16.14], [-8.77, 2.41, 17.49], [-7.85, 4.97, 17.49], [-7.12, 1.64, 17.84], [-4.75, 4.2, 17.84], [-5.67, 0.53, 18.54], [-6.21, 3.09, 18.55], [-9.5, 1.97, 19.26], [-7.13, 4.53, 19.26], [-7.86, 1.2, 19.63], [-8.77, 3.76, 19.63], [-6.42, 4.62, 20.95], [-5.48, 2.04, 20.94], [-4.79, 3.84, 21.32], [-7.1, 1.28, 21.33], [-8.07, 2.71, 22.08], [-8.56, 0.16, 22.1], [-7.15, 4.18, 22.8], [-9.5, 1.64, 22.75], [-5.58, 3.31, 23.02], [-6.27, 0.76, 23.12], [-8.95, 0.73, 36.06], [-6.54, 2.02, 36.13], [-8.84, 3.28, 36.12], [-6.53, 4.55, 36.13], [-7.35, 3.28, 34.07], [-0.25, 2.01, 33.98], [-7.37, 0.73, 33.97], [-0.25, 4.56, 33.98], [-1.07, 3.28, 31.7], [-8.2, 4.57, 31.77], [-1.07, 0.73, 31.78], [-8.2, 2.01, 31.77], [-9.03, 0.73, 29.62], [-6.66, 2.01, 29.56], [-9.04, 3.29, 29.55], [-6.66, 4.56, 29.56], [-7.45, 3.3, 27.27], [-0.37, 2.02, 27.3], [-7.5, 0.71, 27.39], [-0.43, 4.57, 27.35], [-1.12, 3.32, 25.09], [-8.31, 4.52, 25.23], [-1.23, 0.76, 25.16], [-8.26, 2.01, 25.2], [-4.2, 3.28, 36.06], [-1.79, 4.57, 36.13], [-4.09, 0.73, 36.12], [-1.78, 1.99, 36.13], [-2.6, 0.73, 34.07], [-5.0, 4.57, 33.98], [-2.62, 3.29, 33.97], [-5.0, 2.0, 33.98], [-5.82, 0.73, 31.7], [-3.45, 2.01, 31.77], [-5.82, 3.29, 31.78], [-3.45, 4.56, 31.77], [-4.28, 3.28, 29.6], [-1.91, 4.56, 29.57], [-4.29, 0.73, 29.56], [-1.89, 1.99, 29.54], [-2.73, 0.7, 27.24], [-5.12, 4.57, 27.38], [-2.76, 3.28, 27.41], [-5.16, 2.0, 27.34], [-6.01, 0.73, 25.12], [-3.65, 1.92, 25.23], [-5.89, 3.3, 25.18], [-3.46, 4.5, 25.17]], "largest_force_eV_per_A": 0.035}, "run_times": ["structure search with the learned potential PET-MAD and D3 (148 atoms): 395 s on 16 vCPUs (AMD EPYC).", "r²SCAN+rVV10 potentials and edges of a bulk crystal in our DFT code (10 atoms): 8 s on 16 vCPUs (AMD EPYC).", "HSE06 band edges of a bulk crystal in our DFT code (10 atoms): 20 s on 16 vCPUs (Intel Xeon).", "r²SCAN+rVV10 relaxation of a slab in our DFT code, 3 runs (48 to 148 atoms): 49 to 229 s each on 16 vCPUs (AMD EPYC).", "r²SCAN+rVV10 single point of a slab in our DFT code, 3 runs (48 to 148 atoms): 73 to 219 s each on 16 vCPUs (AMD EPYC, Intel Xeon)."]}